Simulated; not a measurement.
{"property": "wetting of a surface by a metal: the energies of its first pseudomorphic layers", "metal": "Os", "substrate": "bare TiN(100)", "series": ["Whole layers on bare TiN(100), by the metal", "Whole layers of Os, by the substrate"], "slab": "The slab was cut from the bulk crystal, with 8 atomic layers. The lowest 2 are held at the bulk's places. Its cell has 16 atoms. ", "method": "Plane-wave PAW DFT, with a dipole correction, a 16×16 k-mesh shifted off Γ and 0.15 eV of Gaussian smearing, from which the energies are extrapolated to none. r²SCAN+rVV10 (cutoff 570 eV) chose the structures. PBEsol (510 eV), rev-vdW-DF2 (510 eV) and RPBE (510 eV) relaxed those again wherever they give a value, with no wider search. All are on r²SCAN+rVV10's lattice. In the DFT code each final energy had a search for lower electronic states with collinear spins, which doesn't try every magnetic order. There is no spin–orbit, zero-point or thermal term, and no vibrations were calculated. The free atom is in each method's lowest state, which needn't be the real atom's.", "search": "Each layer has one atom in the face's smallest cell. It was relaxed from several symmetric places on each of the lowest stacks so far. Each method then relaxed the best again from a shifted start with no symmetry, while the other places may be saddles. The face's smallest cell allows nothing with a longer period, such as a slightly denser or looser layer, a dislocation, a ripple, or an alloy or antiferromagnetic order within a layer, any of which could lie lower. The clean face is unreconstructed too, which favours wetting where the real one reconstructs.", "definitions": "A layer's energy is the best stack's with it less the best without it, for each atom, over the unstrained bulk metal. If the first is negative, a whole layer is lower than large islands on this bare surface, so the metal wets it in equilibrium. If it's positive, this pseudomorphic layer alone doesn't wet.", "known_errors": "This method missed our own mark against measurements. In r²SCAN+rVV10 the first layer's sign gave the observed growth in 29 of 35 pairs, and wrongly said 'wets' in 1 and 'does not wet' in 5, while guessing that metals alone are wetted gets 29. Most of the latter misses are cobalt's. Real growth needn't be in equilibrium, and no nitride or carbide was among those pairs. On twelve of their own faces, metals' layers, which should be zero, were within 0.04 eV of it (about 1% of their cohesive energies). The smallest cell can hold a layer that isn't stable. ", "layers'_energies_over_the_bulk_metal_eV": {"layer 1": {"r²SCAN+rVV10": 2.41, "PBEsol": 2.42, "rev-vdW-DF2": 2.26, "RPBE": 2.27}, "layer 2": {"r²SCAN+rVV10": -0.12, "PBEsol": -0.09, "rev-vdW-DF2": -0.09, "RPBE": -0.16}, "layer 3": {"r²SCAN+rVV10": 0.82, "PBEsol": 0.88, "rev-vdW-DF2": 0.8, "RPBE": 0.74}}, "agreement_on_the_sign": {"layer 1": "all 4 methods agree", "layer 2": "all 4 methods agree", "layer 3": "all 4 methods agree"}, "first_layer's_change_of_the_surface_energy_J_per_m2": {"r²SCAN+rVV10": 4.32, "PBEsol": 4.35, "rev-vdW-DF2": 4.05, "RPBE": 4.08}, "first_layer's_binding_against_free_atoms_eV": {"r²SCAN+rVV10": 6.15, "PBEsol": 7.04, "rev-vdW-DF2": 6.46, "RPBE": 5.32}, "free_atom's_unpaired_electrons": {"r²SCAN+rVV10": 4.0, "PBEsol": 4.0, "rev-vdW-DF2": 4.0, "RPBE": 4.0}, "bulk_metal_cohesive_energy_eV": {"r²SCAN+rVV10": 8.56, "PBEsol": 9.46, "rev-vdW-DF2": 8.71, "RPBE": 7.6}, "in_r²SCAN+rVV10": {"surface_cell_ang": [[2.485, -1.657], [1.657, 2.485]], "bulk_metal": "hcp, with a = 2.731 Å and c = 4.309 Å", "principal_strains_of_the_layers_percent": {"against bcc (100) at the same volume per atom": [-1.4, -1.4]}, "clean_slab": {"work_function_eV": 2.85}, "with 1 layer": {"neighbours_beneath_from_the_first_layer_up": ["1 N at 1.95 Å, and straight above N at a depth of 1.95 Å"], "top_layer's_other_places_over_this_one_eV": {"1 Ti at 2.19 Å, and straight above Ti at a depth of 2.19 Å": 1.11, "2 Ti at 2.54 Å": 1.25}, "bader_charges_from_the_first_layer_up_e": [-0.22], "Hirshfeld_moments_from_the_first_layer_up_muB": [0.0], "top_layer's_d_band_centre_within_-10_to_8_eV_of_the_Fermi_level_eV": -1.16, "work_function_eV": 4.68, "atoms_ang": ["Ti 0.000 0.000 2.000", "N 2.071 0.414 2.000", "N 0.000 0.000 4.112", "Ti 2.071 0.414 4.112", "Ti 0.001 0.000 6.232", "N 2.072 0.414 6.228", "N 0.001 -0.001 8.337", "Ti 2.072 0.414 8.345", "Ti 0.002 -0.001 10.461", "N 2.073 0.413 10.447", "N 0.002 -0.001 12.578", "Ti 2.073 0.413 12.542", "Ti 0.002 -0.001 14.668", "N 2.073 0.413 14.695", "Ti 2.073 0.413 16.901", "N 0.002 -0.001 16.693", "Os 0.002 -0.001 18.638"]}, "with 2 layers": {"neighbours_beneath_from_the_first_layer_up": ["1 N at 2.04 Å, and straight above N at a depth of 2.04 Å", "4 Os at 2.59 Å, and straight above Ti at a depth of 3.49 Å"], "bader_charges_from_the_first_layer_up_e": [-0.05, -0.03], "Hirshfeld_moments_from_the_first_layer_up_muB": [0.07, 0.85], "top_layer's_d_band_centre_within_-10_to_8_eV_of_the_Fermi_level_eV": -1.53, "work_function_eV": 5.23, "atoms_ang": ["Ti 0.000 0.000 2.000", "N 2.071 0.414 2.000", "N 0.000 0.000 4.112", "Ti 2.071 0.414 4.112", "Ti 0.000 0.000 6.242", "N 2.071 0.414 6.228", "N 0.000 0.000 8.345", "Ti 2.071 0.414 8.344", "Ti 0.000 0.000 10.463", "N 2.071 0.414 10.459", "N 0.000 -0.001 12.566", "Ti 2.072 0.414 12.572", "Ti 0.001 -0.001 14.639", "N 2.072 0.413 14.720", "Ti 2.072 0.412 16.808", "N 0.001 -0.002 16.768", "Os 0.002 -0.004 18.806", "Os 2.074 0.410 20.300"]}, "with 3 layers": {"neighbours_beneath_from_the_first_layer_up": ["1 N at 2.01 Å, and straight above N at a depth of 2.01 Å", "4 Os at 2.73 Å, and straight above Ti at a depth of 3.59 Å", "4 Os at 2.60 Å, and straight above Os at a depth of 3.25 Å"], "bader_charges_from_the_first_layer_up_e": [-0.19, 0.07, -0.04], "Hirshfeld_moments_from_the_first_layer_up_muB": [0.01, 0.14, 0.97], "top_layer's_d_band_centre_within_-10_to_8_eV_of_the_Fermi_level_eV": -1.41, "work_function_eV": 5.06, "atoms_ang": ["Ti 0.000 0.000 2.000", "N 2.071 0.414 2.000", "N 0.000 0.000 4.112", "Ti 2.071 0.414 4.112", "Ti 0.000 0.000 6.240", "N 2.071 0.415 6.227", "N 0.000 0.001 8.344", "Ti 2.071 0.415 8.342", "Ti -0.001 0.001 10.468", "N 2.070 0.415 10.452", "N -0.001 0.001 12.573", "Ti 2.070 0.415 12.554", "Ti -0.001 0.001 14.645", "N 2.070 0.415 14.719", "Ti 2.070 0.416 16.874", "N -0.001 0.001 16.724", "Os 0.000 0.000 18.734", "Os 2.071 0.414 20.463", "Os 4.142 0.828 21.982"]}}, "run_times": ["r²SCAN+rVV10 relaxation of a clean slab (16 atoms): 395 s on 16 vCPUs (Intel Xeon).", "r²SCAN+rVV10 relaxation of whole layers, with the search for lower states, in the DFT code, 7 runs (17 to 19 atoms): 456 to 2,201 s each on 16 vCPUs (AMD EPYC, Intel Xeon).", "r²SCAN+rVV10 relaxation of whole layers from a shifted start, with no symmetry, in the DFT code, 7 runs (17 to 19 atoms): 74 to 404 s each on 16 vCPUs (AMD EPYC, Intel Xeon).", "PBEsol relaxation of a clean slab (16 atoms): 13 s on 16 vCPUs (AMD EPYC).", "PBEsol relaxation of whole layers, with the search for lower states, in the DFT code, 3 runs (17 to 19 atoms): 175 to 689 s each on 16 vCPUs (AMD EPYC, Intel Xeon).", "PBEsol relaxation of whole layers from a shifted start, with no symmetry, in the DFT code, 3 runs (17 to 19 atoms): 51 to 372 s each on 16 vCPUs (AMD EPYC, Intel Xeon).", "rev-vdW-DF2 relaxation of a clean slab (16 atoms): 37 s on 16 vCPUs (Intel Xeon).", "rev-vdW-DF2 relaxation of whole layers, with the search for lower states, in the DFT code, 3 runs (17 to 19 atoms): 239 to 650 s each on 16 vCPUs (Intel Xeon).", "rev-vdW-DF2 relaxation of whole layers from a shifted start, with no symmetry, in the DFT code, 3 runs (17 to 19 atoms): 46 to 200 s each on 16 vCPUs (AMD EPYC, Intel Xeon).", "RPBE relaxation of a clean slab (16 atoms): 23 s on 16 vCPUs (AMD EPYC).", "RPBE relaxation of whole layers, with the search for lower states, in the DFT code, 3 runs (17 to 19 atoms): 271 to 353 s each on 16 vCPUs (Intel Xeon).", "RPBE relaxation of whole layers from a shifted start, with no symmetry, in the DFT code, 3 runs (17 to 19 atoms): 51 to 355 s each on 16 vCPUs (AMD EPYC, Intel Xeon).", "r²SCAN+rVV10 single point of a clean slab, with the search for lower states, in the DFT code (16 atoms): 308 s on 16 vCPUs (Intel Xeon).", "r²SCAN+rVV10 states of a free atom in the DFT code (1 atoms): 363 s on 8 vCPUs (AMD EPYC).", "r²SCAN+rVV10 relaxation of a bulk metal in the DFT code (2 atoms): 18 s on 8 vCPUs (AMD EPYC).", "PBEsol single point of a clean slab, with the search for lower states, in the DFT code (16 atoms): 175 s on 16 vCPUs (Intel Xeon).", "PBEsol states of a free atom in the DFT code (1 atoms): 35 s on 8 vCPUs (AMD EPYC).", "PBEsol relaxation of a bulk metal in the DFT code (2 atoms): 10 s on 8 vCPUs (AMD EPYC).", "rev-vdW-DF2 single point of a clean slab, with the search for lower states, in the DFT code (16 atoms): 163 s on 16 vCPUs (Intel Xeon).", "rev-vdW-DF2 states of a free atom in the DFT code (1 atoms): 53 s on 8 vCPUs (AMD EPYC).", "rev-vdW-DF2 relaxation of a bulk metal in the DFT code (2 atoms): 13 s on 8 vCPUs (AMD EPYC).", "RPBE single point of a clean slab, with the search for lower states, in the DFT code (16 atoms): 134 s on 16 vCPUs (AMD EPYC).", "RPBE states of a free atom in the DFT code (1 atoms): 70 s on 8 vCPUs (AMD EPYC).", "RPBE relaxation of a bulk metal in the DFT code (2 atoms): 11 s on 8 vCPUs (AMD EPYC)."]}